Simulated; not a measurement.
{"formula": "Ti3Se5", "space_group": "P-1", "property": "orbital make-up of the electronic states", "method": {"name": "r²SCAN, with Löwdin's projections of the states", "program": "our DFT code", "known_error": "In our tests on 61 crystals, our DFT code and VASP agreed within 0.05 eV on a centre and 1 point on a share nine times in ten, but another choice of orbitals often changes a share by 10 to 60% of itself, and typically moves a centre by 0.1 eV, or by 0.3 for an early metal's d and 0.7 for a metal's p."}, "notes": ["Our DFT code projects the states on free atoms' orbitals, made orthogonal by Löwdin's method, and our own script averages over energy, so counts and shares are approximate.", "A shell's centre is the mean energy of the middle 80% of its filled states, over all its element's atoms, and its marks are the means around their 10% and 90% points. Its count includes its share of the bonds, so a formally empty shell has one too.", "Energies are from the Fermi level, and states are counted down to −17 eV. A shell may have gaps between its marks, so its centre is a mean and needn't be a level. Weight in a distant band can pull a mark far out, and the centre too.", "Densities of states are of both spins, and are converged to about 5%, except beside narrow peaks and in dips. Those at the Fermi level are averaged over about 0.1 eV, so beside a steep edge they take in its tail.", "The rest of the states lies in shells that aren't named, such as most elements' outer s, or in no orbital, as between the atoms. Most metals' empty p shells aren't projected on, so their neighbours' counts and shares take in part of that weight.", "These states are calculated without spin–orbit coupling, which would split Se 4p.", "The remaining notes are on the crystal's structure and ground state.", "Without a U, r²SCAN can turn an insulating sulfide or selenide with moments into a metal, as r²SCAN did GaV₄S₈ in our tests, though most such metals had no gap in HSE06 either."], "caution": "The crystal's structure or ground state is in some doubt; see the notes after the results.", "structure": {"cell": {"a": 6.26, "b": 7.045, "c": 8.654, "alpha": 106.42, "beta": 110.83, "gamma": 90.41}, "sites": [["Ti", "1a", 0, 0, 0], ["Ti", "1e", 0.5, 0.5, 0], ["Ti", "2i", 0.0929, 0.7116, 0.2025], ["Ti", "2i", 0.3187, 0.1078, 0.6038], ["Se", "2i", 0.0194, 0.9416, 0.6966], ["Se", "2i", 0.1864, 0.4451, 0.7012], ["Se", "2i", 0.2191, 0.3519, 0.107], ["Se", "2i", 0.3832, 0.852, 0.0951], ["Se", "2i", 0.4107, 0.7501, 0.4985]], "relaxed_in": "r²SCAN", "starting_structure": "a guess, made by putting other elements into another crystal's structure, and relaxing or resizing it with learned potentials"}, "values": {"filled_shells": {"Ti 3d": {"electrons_per_atom": 2.7, "centre_eV": -2.89, "lower_mark_eV": null, "upper_mark_eV": -0.3}, "Se 4p": {"electrons_per_atom": 4.5, "centre_eV": -3.57, "lower_mark_eV": -5.4, "upper_mark_eV": -1.8}}, "states_at_the_fermi_level_per_eV_per_atom": 0.46, "mean_states_per_eV_per_atom_in_ranges_from_the_fermi_level": {"−1.5 to 0 eV": 0.26, "−0.3 to 0 eV": 0.42, "0 to 0.3 eV": 0.67, "0 to 1.5 eV": 1.13}, "shares_at_the_fermi_level_percent": {"Ti 3d": 85, "Se 4p": 11, "the rest": 4}, "states_at_the_fermi_level_per_eV_per_atom_of_its_element": {"Ti 3d": 1.05, "Se 4p": 0.082}}, "ground_state": {"method": "r²SCAN", "program": "our DFT code", "energy_above_hull_meV_per_atom": 6, "magnetic_order": "ferromagnetic", "kind_of_order_is_decided_in_this_method": false}, "notes_on_the_results": {"notes": ["Part of Ti 3d lies far down, among the s bands, which pull its lower mark down to −7.1 eV, so that isn't given as a value.", "Within 1.5 eV of the Fermi level the density of states, per eV and atom and averaged over about 0.1 eV, is highest (1.54) at +1.05 eV. Within 1.5 eV of the Fermi level it is lowest (0.079) at −0.80 eV.", "The remaining notes are on the crystal's structure and ground state.", "The magnetic order is undecided, since the lowest states are too close to rank with confidence. DFT often gives a metal weak moments that the real one lacks, so this one's may not be real."]}, "run_times": {"this_property": ["Our DFT code, r²SCAN single point with density of states (16 atoms, 180 k-points, 1,080-point k-mesh for the density of states, spin-polarised): 6.9 min on 16 vCPUs (AMD EPYC)."]}}